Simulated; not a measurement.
{"formula": "Fr2KSbBr6", "space_group": "Fm-3m", "property": "Bader charges", "method": {"name": "r²SCAN+rVV10, with Bader's analysis of the density", "program": "our DFT code", "known_error": "In our tests on over 100 crystals, our DFT code's and VASP's mean charges of an element differed by 0.01 e in the median, and by about 0.3 e at most, in perchlorates, where our DFT code's match a calculation with all the electrons."}, "notes": ["A Bader charge is not an oxidation state: in a salt it's usually smaller, and in an alloy it also counts how the atoms share the space.", "Our own script averages the atoms' charges, and gives any maximum of the density on a bond between two like atoms of a non-metal or metalloid to those atoms.", "The values leave out spin–orbit coupling.", "The remaining notes are on the crystal's structure and ground state.", "Nearly all the compounds of Fr from which the hull is built are copies of like elements' compounds, so a missing competing phase is likelier than usual.", "The gap of a halide in r²SCAN+rVV10 is typically 25 to 35% too narrow, by our tests.", "With spin–orbit coupling a gap in r²SCAN+rVV10 is usually too narrow, so it needn't be nearer the real one than the gap without."], "values": {"mean_charges_e": {"Fr": 0.89, "K": 0.81, "Sb": 1.47, "Br": -0.68}, "mean_basin_volumes_Å3": {"Fr": 48.7, "K": 19.3, "Sb": 19.5, "Br": 43.2}}, "structure": {"cell": {"a": 11.683}, "sites": [["Fr", "8c", 0.25, 0.25, 0.25], ["K", "4a", 0, 0, 0], ["Sb", "4b", 0.5, 0.5, 0.5], ["Br", "24e", 0.2619, 0, 0]], "relaxed_in": "r²SCAN+rVV10", "starting_structure": "a guess, made by putting other elements into another crystal's structure, with its cell estimated from like compounds, by learned potentials and a fit to DFT's volumes"}, "ground_state": {"method": "r²SCAN+rVV10", "program": "our DFT code", "energy_above_hull_meV_per_atom": 35, "magnetic_order": "none"}, "run_times": {"this_property": ["Our DFT code, r²SCAN+rVV10 single point with Bader charges (10 atoms, 5×5×5 k-mesh): 31 s on 4 vCPUs (Intel Xeon)."]}}